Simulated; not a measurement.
{"subject": "Diffusion of Ag along the Σ9 (221)[1-10] symmetric tilt boundary of Au (fcc)", "series": ["Solutes and the host's own atoms diffusing along the Σ9 (221)[1-10] symmetric tilt boundary of Au (fcc), in which the moving element changes", "Diffusion of Ag along grain boundaries of Au (fcc), in which the boundary changes", "Diffusion of Ag along the Σ9 (221)[1-10] symmetric tilt boundary of metals, in which the host changes"], "method": "Plane-wave PAW r²SCAN, at a cutoff of 420 eV, with no spin–orbit coupling, zero-point energy, tunnelling or entropy. The periodic cell has 114 sites and one defect, 8.7 Å from its images. Its size is fixed, as are the atoms at its second boundary, 13.4 Å away. The perfect crystal's cell has 108 sites, and meshes that are about as dense. A learned potential proposed the defect's forms and the hops between them, some of several atoms at once, within about 4.5 Å of the boundary. An optimiser of ours then relaxed on r²SCAN's forces the forms that might be lowest, and the forms and saddles of the lowest routes, aiming at 0.03 eV/Å, on 5 k-points and with a Gaussian smearing of 0.25 eV. Those runs had no spin. Hops in which atoms pass from site to site in a ring round the cell were left out. Each relaxed hop was traced from end to end, in steps that move no atom by more than about 1 Å, so a short one may have no points but its ends and its top. No frequencies were calculated. Each energy is a single point on 28 k-points, with a search for lower electronic states, extrapolated from a smearing of 0.15 eV. There the program solves a few k-points and interpolates to the rest, and the search's trials take a coarser mesh. The other methods are such single points on r²SCAN's deciding structures, on 28 k-points, scaled to their own volume of Au: PBEsol (330 eV, lengths × 0.9893) and RPBE (330 eV, lengths × 1.0183). Lengths, charges and moments are r²SCAN's. A route is a chain of hops that carries Ag on without end, at least partly along the named direction, and its migration barrier is its highest point over that defect's lowest form. A guest and its vacancy or extra atom travel together, within about half the cell's width, so routes on which they part are left out. Each activation energy counts from the lowest state in its own cell, so where the boundary binds the mover it can have a higher one than the crystal and still carry more. An activation energy adds the cost of forming that defect from the lowest state of Ag in the same cell, with the host's atoms taken from or given to the perfect crystal.", "known_errors": "In random cases without a gap, a second search, twice as hard and on another potential, changed the easiest direction's value by 0.03 eV on average (2% of the mean value), and by over 0.1 eV in 4 of 32, and the other direction's by 0.02 eV on average (1% of the mean value), and by over 0.1 eV in 3 of 32. In tests, mostly of metals' grain boundaries, a new search in a cell of about twice the area changed the easiest direction's value by 0.15 eV on average (8% of the mean value), and by over 0.1 eV in 7 of 12, and the other direction's by 0.13 eV on average (6% of the mean value), and by over 0.1 eV in 3 of 11. One ordered boundary or interface at 0 K isn't a real one, which is more disordered and has many routes.", "lab_check": "This sort missed its lab check, of activation energies in metals. Differences between guests in one metal were off by 0.41 eV, or 148% of their measured size. Differences between metals' self-diffusion were off by 0.50 eV, or 54% of their measured size. Most guests' measurements are of the triple product, which includes segregation, and were compared with the route's top over the guest in the perfect crystal. The median of three of our higher-energy boundaries stood for a polycrystal. Each was taken in its easiest direction, though a real polycrystal needs the harder ones too.", "clean_boundary": {"method": "r²SCAN", "crystal": "fcc", "sigma": 9, "disorientation_deg": 38.94, "energy_J_m2": 0.301, "excess_volume_A": 0.35, "work_of_separation_J_m2": 1.64, "roomiest_hole_radius_A": 2.25, "roomiest_hole_radius_in_the_bulk_A": 2.06, "repeat_in_coincidence_cells": 1, "found_by": "A search of 3,316 trials on interatomic potentials, ranked by the learned PET-MAD, varied the grains' slide, the boundary's number of atoms and its repeat, at the crystal's composition. r²SCAN relaxed the lowest candidates, and this is the lowest of those that ended soundly, or the simplest that ties with it."}, "doubts": ["Some of these results are doubtful; see the notes after them."], "in_the_perfect_crystal": [{"defect": "Ag on a site", "searched": {"PET-MAD": {"starts": 5, "forms": 1}, "r²SCAN": {"forms": 1}}, "forms": [{"form": "A", "Ag": {"neighbours_A": {"Au": [2.91, 2.91, 2.91, 2.91, 2.91, 2.91, 2.91, 2.91, 2.91, 2.92, 2.92, 2.92]}, "next_atom_beyond_those_A": 4.11, "Voronoi_volume_A3": 17.4, "from_the_nearest_Au_site_A": 0.01, "Bader_charge_e": 0.3}, "over_the_lowest_form_eV": {"r²SCAN": 0.0}}], "lowest_form_over_the_lowest_state_of_Ag_here_eV": {"r²SCAN": 0.0, "PBEsol": 0.0, "RPBE": 0.0}}, {"defect": "Ag in place of Au, with one Au vacancy", "searched": {"PET-MAD": {"starts": 20, "forms": 6, "paths": 13}, "r²SCAN": {"forms": 6, "paths": 2, "further_tops_looked_at": 3}}, "forms": [{"form": "A", "Ag": {"neighbours_A": {"Au": [2.91, 2.91, 2.91, 2.91, 2.91, 2.91, 2.91, 2.91, 2.91, 2.91, 2.92, 2.96]}, "next_atom_beyond_those_A": 4.11, "Voronoi_volume_A3": 17.5, "from_the_nearest_Au_site_A": 0.01, "Bader_charge_e": 0.3}, "emptiest_Au_site_before_it_was_emptied": {"neighbours_A": {"Au": [2.92, 2.92, 2.92, 2.92, 2.92, 2.92, 2.92, 2.92, 2.92, 2.92, 2.92, 2.92]}, "next_atom_beyond_those_A": 4.12, "Voronoi_volume_A3": 17.5}, "nearest_atom_to_that_site_now_A": 2.85, "Ag_to_that_A": 5.82, "over_the_lowest_form_eV": {"r²SCAN": 0.0}}, {"form": "B", "Ag": {"neighbours_A": {"Au": [2.85, 2.85, 2.86, 2.86, 2.89, 2.9, 2.93, 2.93, 2.93, 2.94, 2.97]}, "next_atom_beyond_those_A": 4.0, "Voronoi_volume_A3": 18.6, "from_the_nearest_Au_site_A": 0.07, "Bader_charge_e": 0.3}, "emptiest_Au_site_before_it_was_emptied": {"neighbours_A": {"Au": [2.92, 2.92, 2.92, 2.92, 2.92, 2.92, 2.92, 2.92, 2.92, 2.92, 2.92, 2.92]}, "next_atom_beyond_those_A": 4.12, "Voronoi_volume_A3": 17.5}, "nearest_atom_to_that_site_now_A": 2.83, "Ag_to_that_A": 2.84, "over_the_lowest_form_eV": {"r²SCAN": 0.05}}], "lowest_form_over_the_lowest_state_of_Ag_here_eV": {"r²SCAN": 0.42, "PBEsol": 0.61, "RPBE": 0.29}, "main_hops": [{"hop": 1, "between_forms": ["one that isn't listed", "B"], "atoms_that_move_A": [["Au", 2.77]], "Au_at_the_top": {"neighbours_A": {"Au": [2.67, 2.68, 2.68, 2.69, 3.09, 3.13, 3.15], "Ag": [3.09]}, "next_atom_beyond_those_A": 3.8, "Voronoi_volume_A3": 21.7, "Bader_charge_e": -0.02}, "top_over_the_lowest_form_eV": {"r²SCAN": 0.52}}, {"hop": 2, "between_forms": ["B", "B"], "atoms_that_move_A": [["Ag", 2.77]], "Ag_at_the_top": {"neighbours_A": {"Au": [2.69, 2.69, 2.69, 2.69, 3.1, 3.1, 3.1, 3.1]}, "next_atom_beyond_those_A": 3.8, "Voronoi_volume_A3": 21.6, "Bader_charge_e": 0.3}, "top_over_its_two_ends_eV": {"r²SCAN": [0.5, 0.5]}, "top_over_the_lowest_form_eV": {"r²SCAN": 0.56}}], "lowest_route_in_any_direction": {"hops_in_a_repeat": 5, "repeat_A": 2.91, "highest_hop": 2, "migration_barrier_eV": {"r²SCAN": 0.56, "PBEsol": 0.69, "RPBE": 0.5}}}, {"defect": "Ag as an interstitial, or on a site beside an interstitial Au atom", "not_calculated": "The learned potential put this defect's forms, and any routes that it found, over 1 eV above another's."}], "at_the_boundary": [{"defect": "Ag on a site", "searched": {"PET-MAD": {"starts": 22, "forms": 6}, "r²SCAN": {"forms": 5}}, "forms": [{"form": "A", "Ag": {"height_A": 3.96, "neighbours_A": {"Au": [2.86, 2.89, 2.9, 2.9, 2.91, 2.91, 2.92, 2.92, 2.94, 2.94, 2.98, 2.98]}, "next_atom_beyond_those_A": 4.07, "Voronoi_volume_A3": 17.6, "from_the_nearest_Au_site_A": 0.03, "Bader_charge_e": 0.31}, "over_the_lowest_form_eV": {"r²SCAN": 0.0}}, {"form": "B", "Ag": {"height_A": 1.19, "neighbours_A": {"Au": [2.76, 2.85, 2.85, 2.91, 2.91, 2.92, 2.93, 2.93, 2.95, 2.95]}, "next_atom_beyond_those_A": 3.5, "Voronoi_volume_A3": 19.2, "from_the_nearest_Au_site_A": 0.1, "Bader_charge_e": 0.31}, "over_the_lowest_form_eV": {"r²SCAN": 0.06}}, {"form": "C", "Ag": {"height_A": 1.8, "neighbours_A": {"Au": [2.85, 2.85, 2.87, 2.87, 2.9, 2.9, 2.92, 2.92, 2.95, 3.0, 3.0]}, "next_atom_beyond_those_A": 3.58, "Voronoi_volume_A3": 18.5, "from_the_nearest_Au_site_A": 0.02, "Bader_charge_e": 0.3}, "over_the_lowest_form_eV": {"r²SCAN": 0.08}}], "lowest_form_over_the_lowest_state_of_Ag_here_eV": {"r²SCAN": 0.0, "PBEsol": 0.0, "RPBE": 0.0}}, {"defect": "Ag in place of Au, with one Au vacancy", "searched": {"PET-MAD": {"starts": 132, "forms": 105, "paths": 436}, "r²SCAN": {"forms": 27, "paths": 20, "further_tops_looked_at": 15}}, "forms": [{"form": "A", "Ag": {"height_A": 3.96, "neighbours_A": {"Au": [2.83, 2.84, 2.86, 2.87, 2.9, 2.92, 2.93, 2.94, 2.97, 2.98, 3.04]}, "next_atom_beyond_those_A": 3.89, "Voronoi_volume_A3": 19.0, "from_the_nearest_Au_site_A": 0.08, "Bader_charge_e": 0.31}, "emptiest_Au_site_before_it_was_emptied": {"height_A": 3.98, "neighbours_A": {"Au": [2.88, 2.89, 2.89, 2.89, 2.92, 2.92, 2.92, 2.92, 2.94, 2.94, 3.0, 3.0]}, "next_atom_beyond_those_A": 4.1, "Voronoi_volume_A3": 17.7}, "nearest_atom_to_that_site_now_A": 2.69, "Ag_to_that_A": 2.84, "over_the_lowest_form_eV": {"r²SCAN": 0.0}}, {"form": "B", "Ag": {"height_A": 2.5, "neighbours_A": {"Au": [2.85, 2.86, 2.87, 2.88, 2.9, 2.9, 2.93, 2.94, 2.98, 2.99, 2.99]}, "next_atom_beyond_those_A": 4.0, "Voronoi_volume_A3": 18.8, "from_the_nearest_Au_site_A": 0.01, "Bader_charge_e": 0.31}, "emptiest_Au_site_before_it_was_emptied": {"height_A": 3.98, "neighbours_A": {"Au": [2.88, 2.89, 2.89, 2.89, 2.92, 2.92, 2.92, 2.92, 2.94, 2.94, 3.0, 3.0]}, "next_atom_beyond_those_A": 4.1, "Voronoi_volume_A3": 17.7}, "nearest_atom_to_that_site_now_A": 2.71, "Ag_to_that_A": 5.03, "over_the_lowest_form_eV": {"r²SCAN": 0.02}}, {"form": "C", "Ag": {"height_A": 3.35, "neighbours_A": {"Au": [2.83, 2.85, 2.85, 2.86, 2.88, 2.89, 2.89, 2.9, 2.92, 2.98, 3.0]}, "next_atom_beyond_those_A": 3.99, "Voronoi_volume_A3": 18.4, "from_the_nearest_Au_site_A": 0.05, "Bader_charge_e": 0.3}, "emptiest_Au_site_before_it_was_emptied": {"height_A": 3.98, "neighbours_A": {"Au": [2.88, 2.89, 2.89, 2.89, 2.92, 2.92, 2.92, 2.92, 2.94, 2.94, 3.0, 3.0]}, "next_atom_beyond_those_A": 4.1, "Voronoi_volume_A3": 17.7}, "nearest_atom_to_that_site_now_A": 2.75, "Ag_to_that_A": 2.91, "over_the_lowest_form_eV": {"r²SCAN": 0.07}}, {"form": "D", "Ag": {"height_A": 1.12, "neighbours_A": {"Au": [2.78, 2.86, 2.86, 2.93, 2.93, 2.93, 2.93, 2.96, 2.98, 2.98, 3.42]}, "next_atom_beyond_those_A": 3.93, "Voronoi_volume_A3": 19.4, "from_the_nearest_Au_site_A": 0.17, "Bader_charge_e": 0.31}, "emptiest_Au_site_before_it_was_emptied": {"height_A": 1.27, "neighbours_A": {"Au": [2.75, 2.86, 2.86, 2.88, 2.9, 2.9, 2.92, 2.92, 2.93, 2.93]}, "next_atom_beyond_those_A": 3.64, "Voronoi_volume_A3": 19.1}, "nearest_atom_to_that_site_now_A": 2.58, "Ag_to_that_A": 6.58, "over_the_lowest_form_eV": {"r²SCAN": 0.15}}, {"form": "E", "Ag": {"height_A": 1.19, "neighbours_A": {"Au": [2.74, 2.82, 2.86, 2.89, 2.89, 2.9, 2.97, 2.98, 3.02]}, "next_atom_beyond_those_A": 3.49, "Voronoi_volume_A3": 20.9, "from_the_nearest_Au_site_A": 0.12, "Bader_charge_e": 0.31}, "emptiest_Au_site_before_it_was_emptied": {"height_A": 1.27, "neighbours_A": {"Au": [2.75, 2.86, 2.86, 2.88, 2.9, 2.9, 2.92, 2.92, 2.93, 2.93]}, "next_atom_beyond_those_A": 3.64, "Voronoi_volume_A3": 19.1}, "nearest_atom_to_that_site_now_A": 2.6, "Ag_to_that_A": 2.85, "over_the_lowest_form_eV": {"r²SCAN": 0.16}}, {"form": "F", "Ag": {"height_A": 0.96, "neighbours_A": {"Au": [2.8, 2.83, 2.83, 2.94, 2.96, 2.97, 3.04, 3.07, 3.08, 3.15]}, "next_atom_beyond_those_A": 3.7, "Voronoi_volume_A3": 20.6, "from_the_nearest_Au_site_A": 0.38, "Bader_charge_e": 0.32}, "emptiest_Au_site_before_it_was_emptied": {"height_A": 0.62, "neighbours_A": {"Au": [2.75, 2.84, 2.86, 2.86, 2.86, 2.86, 2.87, 2.87, 2.92, 2.92]}, "next_atom_beyond_those_A": 4.01, "Voronoi_volume_A3": 18.3}, "nearest_atom_to_that_site_now_A": 1.8, "Ag_to_that_A": 2.6, "host_atoms_well_off_their_sites": 1, "over_the_lowest_form_eV": {"r²SCAN": 0.23}}, {"form": "G", "Ag": {"height_A": 1.21, "neighbours_A": {"Au": [2.74, 2.79, 2.86, 2.87, 2.89, 2.9, 2.93, 2.96, 3.04, 3.1]}, "next_atom_beyond_those_A": 3.56, "Voronoi_volume_A3": 19.2, "from_the_nearest_Au_site_A": 0.1, "Bader_charge_e": 0.3}, "emptiest_Au_site_before_it_was_emptied": {"height_A": 0.62, "neighbours_A": {"Au": [2.75, 2.84, 2.86, 2.86, 2.86, 2.86, 2.87, 2.87, 2.92, 2.92]}, "next_atom_beyond_those_A": 4.01, "Voronoi_volume_A3": 18.3}, "nearest_atom_to_that_site_now_A": 1.87, "Ag_to_that_A": 4.0, "host_atoms_well_off_their_sites": 1, "over_the_lowest_form_eV": {"r²SCAN": 0.27}}, {"form": "H", "Ag": {"height_A": 0.6, "neighbours_A": {"Au": [2.8, 2.8, 2.83, 2.83, 2.85, 2.86, 2.87, 2.9, 2.93]}, "next_atom_beyond_those_A": 3.96, "Voronoi_volume_A3": 20.2, "from_the_nearest_Au_site_A": 0.09, "Bader_charge_e": 0.28}, "emptiest_Au_site_before_it_was_emptied": {"height_A": 1.27, "neighbours_A": {"Au": [2.75, 2.86, 2.86, 2.88, 2.9, 2.9, 2.92, 2.92, 2.93, 2.93]}, "next_atom_beyond_those_A": 3.64, "Voronoi_volume_A3": 19.1}, "nearest_atom_to_that_site_now_A": 2.59, "Ag_to_that_A": 2.78, "over_the_lowest_form_eV": {"r²SCAN": 0.28}}, {"form": "I", "Ag": {"height_A": 0.58, "neighbours_A": {"Au": [2.81, 2.82, 2.84, 2.85, 2.85, 2.86, 2.9, 2.94, 3.03, 3.07, 3.41]}, "next_atom_beyond_those_A": 3.9, "Voronoi_volume_A3": 18.9, "from_the_nearest_Au_site_A": 0.08, "Bader_charge_e": 0.29}, "emptiest_Au_site_before_it_was_emptied": {"height_A": 1.27, "neighbours_A": {"Au": [2.75, 2.86, 2.86, 2.88, 2.9, 2.9, 2.92, 2.92, 2.93, 2.93]}, "next_atom_beyond_those_A": 3.64, "Voronoi_volume_A3": 19.1}, "nearest_atom_to_that_site_now_A": 1.91, "Ag_to_that_A": 4.96, "host_atoms_well_off_their_sites": 4, "over_the_lowest_form_eV": {"r²SCAN": 0.37}}, {"form": "J", "Ag": {"height_A": 0.62, "neighbours_A": {"Au": [2.72, 2.78, 2.79, 2.79, 2.8, 2.87, 2.89, 2.89, 2.93, 3.26]}, "next_atom_beyond_those_A": 3.89, "Voronoi_volume_A3": 18.3, "from_the_nearest_Au_site_A": 0.14, "Bader_charge_e": 0.27}, "emptiest_Au_site_before_it_was_emptied": {"height_A": 0.62, "neighbours_A": {"Au": [2.75, 2.84, 2.86, 2.86, 2.86, 2.86, 2.87, 2.87, 2.92, 2.92]}, "next_atom_beyond_those_A": 4.01, "Voronoi_volume_A3": 18.3}, "nearest_atom_to_that_site_now_A": 1.84, "Ag_to_that_A": 2.9, "host_atoms_well_off_their_sites": 1, "over_the_lowest_form_eV": {"r²SCAN": 0.38}}], "lowest_form_over_the_lowest_state_of_Ag_here_eV": {"r²SCAN": 0.4, "PBEsol": 0.58, "RPBE": 0.25}, "main_hops": [{"hop": 1, "between_forms": ["E", "E"], "atoms_that_move_A": [["Ag", 2.78]], "Ag_at_the_top": {"height_A": 0.84, "neighbours_A": {"Au": [2.69, 2.75, 2.79, 2.8, 2.82]}, "next_atom_beyond_those_A": 3.26, "Voronoi_volume_A3": 23.2, "Bader_charge_e": 0.31}, "top_over_its_two_ends_eV": {"r²SCAN": [0.19, 0.19]}, "top_over_the_lowest_form_eV": {"r²SCAN": 0.35}}, {"hop": 2, "between_forms": ["G", "D"], "atoms_that_move_A": [["Au", 2.64], ["Au", 1.11]], "Au_at_the_top": {"height_A": 0.71, "neighbours_A": {"Au": [2.71, 2.74, 2.78, 2.78, 2.81]}, "next_atom_beyond_those_A": 3.22, "Voronoi_volume_A3": 21.3, "Bader_charge_e": 0.01}, "top_over_its_two_ends_eV": {"r²SCAN": [0.15, 0.27]}, "top_over_the_lowest_form_eV": {"r²SCAN": 0.42}}, {"hop": 3, "between_forms": ["one that isn't listed", "one that isn't listed"], "atoms_that_move_A": [["Au", 2.76]], "Au_at_the_top": {"height_A": 1.12, "neighbours_A": {"Ag": [2.71], "Au": [2.71, 2.74, 2.75, 2.94, 2.98]}, "next_atom_beyond_those_A": 3.32, "Voronoi_volume_A3": 22.0, "Bader_charge_e": -0.04}, "top_over_the_lowest_form_eV": {"r²SCAN": 0.43}}, {"hop": 4, "between_forms": ["F", "H"], "atoms_that_move_A": [["Ag", 2.52], ["Au", 1.15]], "Ag_at_the_top": {"height_A": 0.51, "neighbours_A": {"Au": [2.73, 2.78, 2.78, 2.83, 2.88, 2.9, 3.09, 3.22, 3.43]}, "next_atom_beyond_those_A": 3.45, "Voronoi_volume_A3": 21.1, "Bader_charge_e": 0.31}, "top_over_its_two_ends_eV": {"r²SCAN": [0.21, 0.16]}, "top_over_the_lowest_form_eV": {"r²SCAN": 0.44}}, {"hop": 5, "between_forms": ["I", "one that isn't listed"], "atoms_that_move_A": [["Au", 1.33], ["Au", 1.15], ["Au", 0.92]], "Au_at_the_top": {"height_A": 0.26, "neighbours_A": {"Au": [2.81, 2.85, 2.89, 2.92, 2.95, 2.97, 3.06, 3.07, 3.09, 3.29], "Ag": [3.49]}, "next_atom_beyond_those_A": 3.71, "Voronoi_volume_A3": 20.4, "Bader_charge_e": 0.03}, "top_over_the_lowest_form_eV": {"r²SCAN": 0.49}}, {"hop": 6, "between_forms": ["J", "I"], "atoms_that_move_A": [["Au", 1.65], ["Au", 0.87], ["Au", 0.85]], "Au_at_the_top": {"height_A": 0.68, "neighbours_A": {"Au": [2.71, 2.76, 2.78, 2.79, 2.82]}, "next_atom_beyond_those_A": 3.26, "Voronoi_volume_A3": 21.4, "Bader_charge_e": 0.01}, "top_over_its_two_ends_eV": {"r²SCAN": [0.13, 0.14]}, "top_over_the_lowest_form_eV": {"r²SCAN": 0.52}}, {"hop": 7, "between_forms": ["E", "one that isn't listed"], "atoms_that_move_A": [["Au", 2.63]], "Au_at_the_top": {"height_A": 0.4, "neighbours_A": {"Au": [2.72, 2.76, 2.79, 2.81, 2.92, 2.93, 3.2]}, "next_atom_beyond_those_A": 3.44, "Voronoi_volume_A3": 21.4, "Bader_charge_e": -0.0}, "top_over_the_lowest_form_eV": {"r²SCAN": 0.52}}], "lowest_route_along_[1-10]": {"hops_in_a_repeat": 8, "repeat_A": {"[1-10]": 2.92, "[11-4]": 0.0}, "highest_hop": 2, "migration_barrier_eV": {"r²SCAN": 0.42, "PBEsol": 0.4, "RPBE": 0.46}}, "lowest_route_along_[11-4]": {"hops_in_a_repeat": 30, "repeat_A": {"[1-10]": 2.92, "[11-4]": 8.75}, "highest_hop": 7, "migration_barrier_eV": {"r²SCAN": 0.52, "PBEsol": 0.49, "RPBE": 0.55}}}, {"defect": "Ag as an interstitial, or on a site beside an interstitial Au atom", "searched": {"PET-MAD": {"starts": 147, "forms": 26, "paths": 551}, "r²SCAN": {"forms": 16, "paths": 7, "further_tops_looked_at": 21}}, "forms": [{"form": "A", "Ag": {"height_A": 4.07, "neighbours_A": {"Au": [2.76, 2.84, 2.87, 2.87, 2.89, 2.9, 2.91, 2.91, 2.98, 3.0, 3.01, 3.05]}, "next_atom_beyond_those_A": 4.02, "Voronoi_volume_A3": 17.5, "from_the_nearest_Au_site_A": 0.09, "Bader_charge_e": 0.31}, "Au_atom_farthest_off_a_site": {"height_A": 0.63, "neighbours_A": {"Au": [2.61, 2.67, 2.7, 2.7, 2.71, 2.72, 2.77, 2.8]}, "next_atom_beyond_those_A": 3.46, "Voronoi_volume_A3": 16.9, "from_the_nearest_Au_site_A": 2.03}, "Ag_to_that_A": 5.11, "host_atoms_well_off_their_sites": 1, "over_the_lowest_form_eV": {"r²SCAN": 0.0}}, {"form": "B", "Ag": {"height_A": 1.83, "neighbours_A": {"Au": [2.85, 2.85, 2.9, 2.91, 2.92, 2.92, 2.94, 2.95, 2.98, 3.08, 3.08]}, "next_atom_beyond_those_A": 3.63, "Voronoi_volume_A3": 19.1, "from_the_nearest_Au_site_A": 0.04, "Bader_charge_e": 0.31}, "Au_atom_farthest_off_a_site": {"height_A": 0.6, "neighbours_A": {"Au": [2.61, 2.68, 2.68, 2.71, 2.71, 2.71, 2.78, 2.78]}, "next_atom_beyond_those_A": 3.55, "Voronoi_volume_A3": 16.9, "from_the_nearest_Au_site_A": 2.06}, "Ag_to_that_A": 3.75, "host_atoms_well_off_their_sites": 1, "over_the_lowest_form_eV": {"r²SCAN": 0.01}}, {"form": "C", "Ag": {"height_A": 4.73, "neighbours_A": {"Au": [2.78, 2.86, 2.88, 2.89, 2.89, 2.89, 2.9, 2.91, 2.94, 2.95, 2.98, 3.07]}, "next_atom_beyond_those_A": 4.05, "Voronoi_volume_A3": 17.4, "from_the_nearest_Au_site_A": 0.14, "Bader_charge_e": 0.3}, "Au_atom_farthest_off_a_site": {"height_A": 0.61, "neighbours_A": {"Au": [2.6, 2.68, 2.68, 2.71, 2.71, 2.71, 2.79, 2.79]}, "next_atom_beyond_those_A": 3.53, "Voronoi_volume_A3": 16.9, "from_the_nearest_Au_site_A": 2.04}, "Ag_to_that_A": 4.44, "host_atoms_well_off_their_sites": 1, "over_the_lowest_form_eV": {"r²SCAN": 0.02}}, {"form": "D", "Ag": {"height_A": 1.82, "neighbours_A": {"Au": [2.81, 2.83, 2.83, 2.84, 2.87, 2.9, 2.93, 2.96, 2.97, 3.03, 3.11, 3.49]}, "next_atom_beyond_those_A": 4.02, "Voronoi_volume_A3": 18.5, "from_the_nearest_Au_site_A": 0.05, "Bader_charge_e": 0.31}, "Au_atom_farthest_off_a_site": {"height_A": 0.61, "neighbours_A": {"Au": [2.61, 2.68, 2.68, 2.7, 2.71, 2.72, 2.78, 2.78]}, "next_atom_beyond_those_A": 3.52, "Voronoi_volume_A3": 16.9, "from_the_nearest_Au_site_A": 2.06}, "Ag_to_that_A": 4.78, "host_atoms_well_off_their_sites": 1, "over_the_lowest_form_eV": {"r²SCAN": 0.04}}, {"form": "E", "Ag": {"height_A": 1.22, "neighbours_A": {"Au": [2.75, 2.82, 2.82, 2.85, 2.85, 2.93, 2.97, 2.98, 2.98, 2.98, 3.42]}, "next_atom_beyond_those_A": 4.0, "Voronoi_volume_A3": 19.0, "from_the_nearest_Au_site_A": 0.12, "Bader_charge_e": 0.31}, "Au_atom_farthest_off_a_site": {"height_A": 0.61, "neighbours_A": {"Au": [2.6, 2.68, 2.68, 2.71, 2.71, 2.72, 2.79, 2.79]}, "next_atom_beyond_those_A": 3.52, "Voronoi_volume_A3": 16.9, "from_the_nearest_Au_site_A": 2.04}, "Ag_to_that_A": 4.74, "host_atoms_well_off_their_sites": 1, "over_the_lowest_form_eV": {"r²SCAN": 0.04}}, {"form": "F", "Ag": {"height_A": 0.59, "neighbours_A": {"Au": [2.59, 2.67, 2.67, 2.69, 2.71, 2.71, 2.78, 2.78]}, "next_atom_beyond_those_A": 3.52, "Voronoi_volume_A3": 16.7, "from_the_nearest_Au_site_A": 2.06, "Bader_charge_e": 0.24}, "over_the_lowest_form_eV": {"r²SCAN": 0.19}}], "lowest_form_over_the_lowest_state_of_Ag_here_eV": {"r²SCAN": 0.79, "PBEsol": 0.93, "RPBE": 0.72}, "main_hops": [{"hop": 1, "between_forms": ["E", "one that isn't listed"], "atoms_that_move_A": [["Au", 2.61], ["Au", 2.46], ["Au", 2.32]], "Au_at_the_top": {"height_A": 1.79, "neighbours_A": {"Au": [2.69, 2.7, 2.75, 2.8, 2.82, 2.85, 3.0, 3.21, 3.36], "Ag": [2.7]}, "next_atom_beyond_those_A": 3.55, "Voronoi_volume_A3": 18.0, "Bader_charge_e": -0.05}, "top_over_the_lowest_form_eV": {"r²SCAN": 0.43}}, {"hop": 2, "between_forms": ["E", "F"], "atoms_that_move_A": [["Au", 2.69], ["Au", 2.43], ["Ag", 2.34]], "Ag_at_the_top": {"height_A": 0.34, "neighbours_A": {"Au": [2.65, 2.67, 2.67, 2.69, 2.76, 2.76, 2.79, 2.79]}, "next_atom_beyond_those_A": 3.45, "Voronoi_volume_A3": 17.1, "Bader_charge_e": 0.26}, "top_over_its_two_ends_eV": {"r²SCAN": [0.4, 0.25]}, "top_over_the_lowest_form_eV": {"r²SCAN": 0.45}}, {"hop": 3, "between_forms": ["F", "one that isn't listed"], "atoms_that_move_A": [["Au", 2.89], ["Ag", 2.47], ["Au", 2.39]], "Ag_at_the_top": {"height_A": 0.24, "neighbours_A": {"Au": [2.67, 2.67, 2.69, 2.7, 2.73, 2.74, 2.82, 2.93]}, "next_atom_beyond_those_A": 3.25, "Voronoi_volume_A3": 17.4, "Bader_charge_e": 0.27}, "top_over_the_lowest_form_eV": {"r²SCAN": 0.47}}, {"hop": 4, "between_forms": ["one that isn't listed", "one that isn't listed"], "atoms_that_move_A": [["Ag", 2.74], ["Au", 2.58], ["Au", 2.45]], "Ag_at_the_top": {"height_A": 1.76, "neighbours_A": {"Au": [2.68, 2.68, 2.71, 2.73, 2.8, 2.85, 2.86, 2.97, 3.18]}, "next_atom_beyond_those_A": 3.46, "Voronoi_volume_A3": 18.1, "Bader_charge_e": 0.28}, "top_over_the_lowest_form_eV": {"r²SCAN": 0.49}}, {"hop": 5, "between_forms": ["F", "D"], "atoms_that_move_A": [["Au", 2.62], ["Ag", 2.44], ["Au", 2.34]], "Ag_at_the_top": {"height_A": 0.9, "neighbours_A": {"Au": [2.62, 2.69, 2.71, 2.71, 2.8, 2.84, 2.84, 2.86, 3.19, 3.4]}, "next_atom_beyond_those_A": 3.79, "Voronoi_volume_A3": 17.7, "Bader_charge_e": 0.26}, "top_over_its_two_ends_eV": {"r²SCAN": [0.3, 0.46]}, "top_over_the_lowest_form_eV": {"r²SCAN": 0.49}}, {"hop": 6, "between_forms": ["D", "D"], "atoms_that_move_A": [["Au", 2.89]], "Au_at_the_top": {"height_A": 0.56, "neighbours_A": {"Au": [2.58, 2.58, 2.7, 2.74, 2.74, 2.75, 2.75]}, "next_atom_beyond_those_A": 3.48, "Voronoi_volume_A3": 17.7, "Bader_charge_e": -0.04}, "top_over_its_two_ends_eV": {"r²SCAN": [0.47, 0.47]}, "top_over_the_lowest_form_eV": {"r²SCAN": 0.5}}], "lowest_route_along_[1-10]": {"hops_in_a_repeat": 4, "repeat_A": {"[1-10]": 2.92, "[11-4]": 0.0}, "highest_hop": 2, "migration_barrier_eV": {"r²SCAN": 0.45, "PBEsol": 0.52, "RPBE": 0.42}}, "lowest_route_along_[11-4]": {"hops_in_a_repeat": 10, "repeat_A": {"[1-10]": 2.92, "[11-4]": 8.75}, "highest_hop": 6, "migration_barrier_eV": {"r²SCAN": 0.5, "PBEsol": 0.62, "RPBE": 0.47}}}], "result": {"in the perfect crystal": {"carried_in_r²SCAN_by": "Ag in place of Au, with one Au vacancy", "activation_energy_eV": {"r²SCAN": 0.98, "PBEsol": 1.3, "RPBE": 0.79}}, "along [1-10]": {"carried_in_r²SCAN_by": "Ag in place of Au, with one Au vacancy", "activation_energy_eV": {"r²SCAN": 0.82, "PBEsol": 0.98, "RPBE": 0.71}}, "along [11-4]": {"carried_in_r²SCAN_by": "Ag in place of Au, with one Au vacancy", "activation_energy_eV": {"r²SCAN": 0.92, "PBEsol": 1.07, "RPBE": 0.8}}, "segregation_energy_eV_negative_if_bound": {"r²SCAN": -0.03, "PBEsol": -0.03, "RPBE": -0.03}, "easiest_top_over_the_lowest_state_in_the_perfect_crystal_eV": {"r²SCAN": 0.79, "PBEsol": 0.95, "RPBE": 0.68}, "easiest_direction_less_the_perfect_crystal_eV": {"r²SCAN": -0.16, "PBEsol": -0.32, "RPBE": -0.08}, "agreement": "The methods agree on the sign. In r²SCAN, PBEsol and RPBE the activation energy is lower along the boundary. They span 0.24 eV, or 75% of the largest.", "with_the_segregation_energy_counted": {"about": "That difference plus the segregation energy is the change in the activation energy of the flux of Ag, while it's dilute and in equilibrium with the perfect crystal. A strongly bound one soon fills its sites, and then gains less.", "easiest_direction_less_the_perfect_crystal_eV": {"r²SCAN": -0.19, "PBEsol": -0.35, "RPBE": -0.11}, "agreement": "The methods agree on the sign. In r²SCAN, PBEsol and RPBE that flux has a lower activation energy along the boundary. They span 0.24 eV, or 69% of the largest."}, "log10_rates": {"about": "The common logarithm of (kT/h) exp(−E/kT), per second, with that activation energy as E. The prefactor is assumed, and entropies and correlation are left out, so it may be off by a few powers of ten.", "at_100_C": {"easiest direction": {"r²SCAN": 1.8, "PBEsol": -0.3, "RPBE": 3.3, "spread": 3.6}, "perfect crystal": {"r²SCAN": -0.3, "PBEsol": -4.7, "RPBE": 2.2, "spread": 6.9}}, "at_400_C": {"easiest direction": {"r²SCAN": 7.0, "PBEsol": 5.8, "RPBE": 7.8, "spread": 2.0}, "perfect crystal": {"r²SCAN": 5.8, "PBEsol": 3.4, "RPBE": 7.2, "spread": 3.8}}}}, "structures": {"of": "Ag in place of Au, with one Au vacancy, at the boundary, relaxed in r²SCAN", "cell_A": [[8.7493, 0.0, 0.0], [0.0, 8.7493, 0.0], [0.0, 0.0, 26.8131]], "boundary_at_z_A": 13.41, "symbols": "Au Au Au Au Au Au Au Au Au Au Au Au Au Au Au Au Au Au Au Au Au Au Au Au Au Au Au Au Au Au Au Au Au Au Au Au Au Au Au Au Au Au Au Au Au Au Au Au Au Au Au Au Au Au Au Au Au Au Au Au Au Au Au Au Au Au Au Au Au Au Au Au Au Au Au Au Au Au Au Au Au Au Au Au Au Au Au Au Au Au Au Au Au Au Au Au Au Au Au Au Au Au Au Au Au Au Au Au Au Au Au Au Ag", "lowest_form_A": [[2.19, 2.27, 0.62], [0.73, 4.65, 1.27], [2.19, 7.1, 1.82], [0.73, 2.72, 25.0], [2.19, 0.27, 25.54], [0.73, 6.65, 26.2], [5.1, 2.27, 0.62], [3.65, 4.65, 1.27], [5.1, 7.1, 1.82], [3.65, 2.72, 25.0], [5.1, 0.27, 25.54], [3.65, 6.65, 26.2], [8.02, 2.27, 0.62], [6.56, 4.65, 1.27], [8.02, 7.1, 1.82], [6.56, 2.72, 25.0], [8.02, 0.27, 25.54], [6.56, 6.65, 26.2], [0.73, 0.7, 2.51], [2.19, 3.14, 3.33], [0.73, 5.61, 3.99], [2.19, 8.02, 4.63], [0.72, 1.68, 5.33], [2.19, 4.14, 6.04], [0.74, 6.57, 6.74], [2.21, 0.23, 7.42], [0.72, 2.68, 8.06], [2.2, 5.14, 8.82], [2.19, 1.24, 10.05], [0.72, 3.71, 10.88], [2.19, 6.03, 11.55], [0.74, 8.51, 12.1], [2.2, 2.11, 12.76], [0.72, 6.52, 14.0], [2.18, 4.14, 14.62], [0.72, 1.7, 15.2], [2.18, 8.09, 15.88], [0.73, 5.64, 16.7], [2.18, 3.18, 17.36], [0.73, 0.76, 17.99], [2.18, 7.09, 18.72], [0.73, 4.64, 19.42], [2.18, 2.21, 20.1], [0.73, 8.52, 20.77], [2.19, 6.07, 21.46], [0.73, 3.66, 22.2], [2.19, 1.24, 22.83], [0.73, 7.52, 23.48], [2.19, 5.07, 24.3], [3.65, 0.7, 2.52], [5.1, 3.15, 3.33], [3.64, 5.62, 3.99], [5.1, 8.02, 4.63], [3.65, 1.68, 5.34], [5.09, 4.15, 6.04], [3.63, 6.59, 6.81], [5.07, 0.22, 7.41], [3.65, 2.7, 8.06], [5.07, 5.15, 8.81], [5.09, 1.23, 10.05], [3.65, 3.7, 10.88], [5.09, 6.06, 11.54], [3.63, 8.45, 11.95], [5.08, 2.1, 12.76], [3.64, 6.55, 13.97], [5.09, 4.14, 14.62], [3.64, 1.7, 15.21], [5.1, 8.09, 15.89], [3.64, 5.65, 16.68], [5.1, 3.18, 17.36], [3.64, 0.76, 18.0], [5.1, 7.09, 18.72], [3.64, 4.64, 19.41], [5.1, 2.21, 20.09], [3.64, 8.52, 20.77], [5.1, 6.07, 21.46], [3.64, 3.66, 22.2], [5.1, 1.24, 22.83], [3.64, 7.52, 23.48], [5.1, 5.07, 24.3], [6.56, 0.7, 2.51], [8.02, 3.15, 3.32], [6.56, 5.61, 3.99], [8.02, 8.02, 4.62], [6.56, 1.68, 5.33], [8.02, 4.14, 6.04], [6.55, 6.57, 6.72], [8.02, 0.22, 7.39], [6.56, 2.68, 8.06], [8.02, 5.12, 8.8], [6.51, 7.53, 9.41], [8.02, 1.24, 10.06], [6.56, 3.71, 10.88], [8.02, 6.08, 11.56], [6.55, 8.51, 12.09], [8.01, 2.13, 12.76], [6.55, 6.53, 13.99], [8.01, 4.14, 14.64], [6.56, 1.69, 15.2], [8.01, 8.09, 15.89], [6.56, 5.64, 16.7], [8.02, 3.17, 17.36], [6.56, 0.76, 17.99], [8.02, 7.09, 18.71], [6.56, 4.64, 19.42], [8.02, 2.21, 20.09], [6.56, 8.52, 20.77], [8.02, 6.07, 21.46], [6.56, 3.66, 22.2], [8.02, 1.24, 22.83], [6.56, 7.52, 23.48], [8.02, 5.07, 24.3], [0.8, 7.53, 9.44]], "top_of_the_easiest_route_A": [[2.19, 2.27, 0.62], [0.73, 4.65, 1.27], [2.19, 7.1, 1.82], [0.73, 2.72, 25.0], [2.19, 0.27, 25.54], [0.73, 6.65, 26.2], [5.1, 2.27, 0.62], [3.65, 4.65, 1.27], [5.1, 7.1, 1.82], [3.65, 2.72, 25.0], [5.1, 0.27, 25.54], [3.65, 6.65, 26.2], [8.02, 2.27, 0.62], [6.56, 4.65, 1.27], [8.02, 7.1, 1.82], [6.56, 2.72, 25.0], [8.02, 0.27, 25.54], [6.56, 6.65, 26.2], [0.73, 0.7, 2.52], [2.18, 3.15, 3.34], [0.73, 5.64, 3.98], [2.18, 8.06, 4.63], [0.72, 1.72, 5.37], [2.18, 4.19, 6.05], [0.72, 6.63, 6.73], [2.18, 0.3, 7.42], [0.7, 2.78, 8.09], [2.18, 5.2, 8.83], [0.72, 7.62, 9.49], [2.16, 1.29, 10.12], [0.75, 3.73, 10.93], [2.22, 6.18, 11.6], [2.25, 2.08, 12.76], [0.87, 6.46, 14.01], [2.09, 4.05, 14.69], [0.68, 1.62, 15.17], [2.19, 8.04, 15.9], [0.69, 5.59, 16.72], [2.17, 3.14, 17.37], [0.71, 0.73, 18.01], [2.17, 7.06, 18.7], [0.7, 4.6, 19.42], [2.17, 2.18, 20.09], [0.71, 8.5, 20.77], [2.17, 6.05, 21.45], [0.72, 3.64, 22.2], [2.18, 1.23, 22.82], [0.72, 7.51, 23.48], [2.19, 5.07, 24.29], [3.65, 0.7, 2.52], [5.1, 3.15, 3.34], [3.64, 5.63, 3.99], [5.1, 8.06, 4.64], [3.64, 1.72, 5.37], [5.09, 4.19, 6.05], [3.63, 6.64, 6.74], [5.09, 0.31, 7.45], [3.63, 2.78, 8.11], [5.09, 5.23, 8.82], [3.64, 7.65, 9.57], [5.03, 1.36, 10.18], [3.64, 3.8, 10.91], [5.08, 6.19, 11.64], [3.49, 8.03, 13.33], [5.11, 2.49, 12.91], [4.59, 4.94, 14.11], [3.65, 1.66, 15.18], [5.07, 7.99, 15.76], [3.61, 5.62, 16.63], [5.07, 3.17, 17.21], [3.64, 0.73, 17.96], [5.08, 7.07, 18.66], [3.63, 4.61, 19.39], [5.08, 2.19, 20.06], [3.63, 8.5, 20.74], [5.09, 6.06, 21.43], [3.64, 3.64, 22.18], [5.09, 1.23, 22.81], [3.64, 7.51, 23.47], [5.1, 5.07, 24.28], [6.56, 0.7, 2.52], [8.02, 3.15, 3.34], [6.56, 5.64, 3.99], [8.01, 8.06, 4.63], [6.55, 1.72, 5.38], [8.01, 4.2, 6.04], [6.55, 6.64, 6.75], [8.0, 0.31, 7.43], [6.54, 2.78, 8.1], [8.02, 5.2, 8.82], [6.53, 7.64, 9.57], [7.98, 1.29, 10.14], [6.56, 3.8, 10.88], [8.06, 6.13, 11.56], [6.18, 8.71, 12.32], [7.99, 2.19, 12.77], [6.77, 6.59, 13.96], [7.94, 4.13, 14.68], [6.53, 1.64, 15.19], [8.04, 8.04, 15.96], [6.48, 5.59, 16.63], [7.97, 3.13, 17.35], [6.51, 0.73, 17.96], [7.98, 7.06, 18.73], [6.52, 4.61, 19.37], [7.99, 2.19, 20.09], [6.54, 8.51, 20.75], [8.0, 6.04, 21.46], [6.55, 3.64, 22.18], [8.01, 1.22, 22.82], [6.55, 7.51, 23.47], [8.02, 5.07, 24.29], [0.68, 8.57, 12.24]]}, "notes_on_the_results": {"doubts": ["For Ag as an interstitial, or on a site beside an interstitial Au atom, at the boundary: its highest hop along [1-10] moves 3 atoms at once, by 7.5 Å in all, in a cell only 8.7 Å wide, so its barrier may depend on that width."]}, "run_times": ["search for forms and paths on the learned potential PET-MAD, 26 runs (107 to 115 atoms): 2 to 2,399 s each on 8 vCPUs (AMD EPYC, Intel Xeon).", "search for forms and paths on the learned potential PET-MAD, 2 runs (113 to 115 atoms): 638 to 1,513 s each on 16 vCPUs (Intel Xeon).", "r²SCAN relaxations of forms, paths and saddles in the DFT code, 95 runs (107 to 115 atoms): 123 to 2,817 s each on 8 vCPUs (AMD EPYC, AMD EPYC 9755, Intel Xeon).", "r²SCAN single point, with a search for lower electronic states, in the DFT code, 9 runs (107 to 114 atoms): 30 to 38 s each on one H200.", "PBEsol stresses of the perfect crystal, for its lattice, in the DFT code (1 atoms): 5 s on 16 vCPUs (AMD EPYC).", "PBEsol single point, with a search for lower electronic states, in the DFT code, 9 runs (107 to 114 atoms): 16 to 26 s each on one H200.", "RPBE stresses of the perfect crystal, for its lattice, in the DFT code (1 atoms): 8 s on 16 vCPUs (AMD EPYC).", "RPBE single point, with a search for lower electronic states, in the DFT code, 9 runs (107 to 114 atoms): 11 to 25 s each on one H200.", "r²SCAN single point, with a search for lower electronic states, in the DFT code, 29 runs (113 to 115 atoms): 406 to 1,571 s each on 16 vCPUs (AMD EPYC, AMD EPYC 9755, Intel Xeon, Intel Xeon 6975P-C).", "PBEsol single point, with a search for lower electronic states, in the DFT code, 11 runs (113 to 115 atoms): 222 to 1,002 s each on 16 vCPUs (AMD EPYC, Intel Xeon).", "RPBE single point, with a search for lower electronic states, in the DFT code, 11 runs (113 to 115 atoms): 274 to 1,108 s each on 16 vCPUs (AMD EPYC, Intel Xeon).", "r²SCAN single point, with a search for lower electronic states, in the DFT code (114 atoms): 34 s on one H100."]}